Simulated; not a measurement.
{"series": "The 180° wall on (100), with the tetragonal pattern reversed and the polar layers in register, moving so that the threefold oxygens pass through the cations' plane, into the next tetrahedron along c, with N in place of O, with a charge of −1, at (0.25, 0.75, 0.25) of the non-polar parent's cell, in a supercell of 192 sites", "what_changes": "the crystal", "about": "These values are gathered from the members' own records, and the series may have further members that aren't given here. A pair of members is compared in the methods that have both. The methods disagree on it if two put it in opposite orders, each by more than any stated margin, and it's otherwise too close to tell if one is within that margin. Signs are counted likewise. A percentage is null where the mean size is within the margin. Agreement between methods doesn't show that they're right.", "quantities": [{"quantity": "the defect's binding energy to the wall, in eV", "methods_and_checks": ["Plane-wave PAW DFT at 0 K in the DFT code. The structures are r²SCAN+rVV10's, and the other methods are single points on those, scaled to their own lattices. No measured binding energy was found. In cells of 1.5 to 2.25 times the area, those of 54 cases in wurtzites changed on average by 7% of their mean size (one more took another form), three in PbTiO₃ by 27% and nine in HfO₂ by 23%."], "members": [{"member": "HfO₂", "r²SCAN+rVV10": 0.064, "r²SCAN": 0.052, "PBEsol": 0.064, "LDA": 0.078, "HSE06": 0.056}, {"member": "Hf₀.₅Zr₀.₅O₂ (ordered, in planes that alternate along c)", "r²SCAN+rVV10": 0.041, "r²SCAN": 0.028, "PBEsol": 0.044, "LDA": 0.06, "HSE06": 0.031}, {"member": "ZrO₂", "note": "From 1 of its places all or part of the flat wall leant or moved, as it relaxed or in the search for lower forms.", "r²SCAN+rVV10": 0.042, "r²SCAN": 0.03, "PBEsol": 0.044, "LDA": 0.061, "HSE06": 0.031}], "agreement": {"margin": 0.02, "all methods": {"on_each_member's_sign": {"agree": 3, "disagree": 0}, "on_each_pair's_order": {"agree": 0, "disagree": 0, "too_close_to_tell": 3}}, "r²SCAN against r²SCAN+rVV10": {"on_each_member's_sign": {"agree": 3, "disagree": 0}, "on_each_pair's_order": {"agree": 2, "disagree": 0, "too_close_to_tell": 1}, "mean_difference": -0.0123, "mean_absolute_difference_as_percent_of_the_mean_size": 25.2, "mean_absolute_difference_in_changes_between_members_as_percent_of_their_mean_size": null}, "PBEsol against r²SCAN+rVV10": {"on_each_member's_sign": {"agree": 3, "disagree": 0}, "on_each_pair's_order": {"agree": 0, "disagree": 0, "too_close_to_tell": 3}, "mean_difference": 0.00167, "mean_absolute_difference_as_percent_of_the_mean_size": 3.4, "mean_absolute_difference_in_changes_between_members_as_percent_of_their_mean_size": null}, "LDA against r²SCAN+rVV10": {"on_each_member's_sign": {"agree": 3, "disagree": 0}, "on_each_pair's_order": {"agree": 0, "disagree": 0, "too_close_to_tell": 3}, "mean_difference": 0.0173, "mean_absolute_difference_as_percent_of_the_mean_size": 35.4, "mean_absolute_difference_in_changes_between_members_as_percent_of_their_mean_size": null}, "HSE06 against r²SCAN+rVV10": {"on_each_member's_sign": {"agree": 3, "disagree": 0}, "on_each_pair's_order": {"agree": 2, "disagree": 0, "too_close_to_tell": 1}, "mean_difference": -0.00967, "mean_absolute_difference_as_percent_of_the_mean_size": 19.7, "mean_absolute_difference_in_changes_between_members_as_percent_of_their_mean_size": null}}}, {"quantity": "the highest climb to pass the defect, in the harder direction, less the clean wall's barrier, in eV", "methods_and_checks": ["Plane-wave PAW DFT at 0 K in the DFT code. The structures are r²SCAN+rVV10's, and the other methods are single points on those, scaled to their own lattices. These barriers are for a periodic cell, and none has been checked against a measurement. In AlN eight defects' effects on one changed by 100% of their mean size, on average, in a cell of twice the area."], "members": [{"member": "HfO₂", "note": "Switching carries the defect along, and a wall that leaves it behind wasn't calculated.", "r²SCAN+rVV10": 0.161, "r²SCAN": 0.172, "PBEsol": 0.146, "LDA": 0.138, "HSE06": 0.168}, {"member": "Hf₀.₅Zr₀.₅O₂ (ordered, in planes that alternate along c)", "note": "Switching carries the defect along, and a wall that leaves it behind wasn't calculated.", "r²SCAN+rVV10": 0.155, "r²SCAN": 0.158, "PBEsol": 0.144, "LDA": 0.146, "HSE06": 0.164}, {"member": "ZrO₂", "note": "From 1 of its places all or part of the flat wall leant or moved, as it relaxed or in the search for lower forms. Switching carries the defect along, and a wall that leaves it behind wasn't calculated.", "r²SCAN+rVV10": 0.113, "r²SCAN": 0.121, "PBEsol": 0.1, "LDA": 0.095, "HSE06": 0.121}], "agreement": {"margin": 0.02, "all methods": {"on_each_member's_sign": {"agree": 3, "disagree": 0}, "on_each_pair's_order": {"agree": 2, "disagree": 0, "too_close_to_tell": 1}}, "r²SCAN against r²SCAN+rVV10": {"on_each_member's_sign": {"agree": 3, "disagree": 0}, "on_each_pair's_order": {"agree": 2, "disagree": 0, "too_close_to_tell": 1}, "mean_difference": 0.00733, "mean_absolute_difference_as_percent_of_the_mean_size": 5.1, "mean_absolute_difference_in_changes_between_members_as_percent_of_their_mean_size": 16.7}, "PBEsol against r²SCAN+rVV10": {"on_each_member's_sign": {"agree": 3, "disagree": 0}, "on_each_pair's_order": {"agree": 2, "disagree": 0, "too_close_to_tell": 1}, "mean_difference": -0.013, "mean_absolute_difference_as_percent_of_the_mean_size": 9.1, "mean_absolute_difference_in_changes_between_members_as_percent_of_their_mean_size": 8.3}, "LDA against r²SCAN+rVV10": {"on_each_member's_sign": {"agree": 3, "disagree": 0}, "on_each_pair's_order": {"agree": 2, "disagree": 0, "too_close_to_tell": 1}, "mean_difference": -0.0167, "mean_absolute_difference_as_percent_of_the_mean_size": 11.7, "mean_absolute_difference_in_changes_between_members_as_percent_of_their_mean_size": 29.2}, "HSE06 against r²SCAN+rVV10": {"on_each_member's_sign": {"agree": 3, "disagree": 0}, "on_each_pair's_order": {"agree": 2, "disagree": 0, "too_close_to_tell": 1}, "mean_difference": 0.008, "mean_absolute_difference_as_percent_of_the_mean_size": 5.6, "mean_absolute_difference_in_changes_between_members_as_percent_of_their_mean_size": 4.2}}}]}